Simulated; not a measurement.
{"formula": "Ca2Bi2O7", "space_group": "Imma", "property": "a calculation that gave no result", "of": {"calculation": "a search for hops in a learned potential", "settings": {"ion": "O", "by": "vacancy"}}, "method": {"name": "a search for hops in a learned potential, for the crystal as relaxed in r²SCAN", "program": "UPET 0.3.1, and the DFT code"}, "structure": {"cell": {"a": 7.655, "b": 10.629, "c": 7.642}, "sites": [["Ca", "4a", 0, 0, 0], ["Ca", "4c", 0.25, 0.25, 0.25], ["Bi", "4b", 0, 0, 0.5], ["Bi", "4d", 0.25, 0.25, 0.75], ["O", "4e", 0, 0.25, 0.8531], ["O", "8h", 0, 0.0971, 0.2641], ["O", "16j", 0.2177, 0.1182, 0.5525]], "relaxed_in": "r²SCAN", "starting_structure": "a guess, made by putting other elements into another crystal's structure, and relaxing or resizing it with learned potentials"}, "ground_state": {"method": "r²SCAN", "program": "dft", "energy_above_hull_meV_per_atom": 0, "magnetic_order": "none"}, "notes_on_the_results": {"notes": ["No barrier is given for O by vacancies, since the search in the learned potential failed to reach the saddle of a hop that may decide the barrier, and a second search, in PET-OMat, gave no sound path either. So DFT had no sound path to calculate. The search ran in the learned potential PET-MAD, in a supercell of 88 atoms that repeats every 10.8 Å, with the crystal's lattice held. The vacancy and its saddles were then relaxed again in a cell of 176 atoms (13.1 Å), whose energies are given. The potential has no notion of charge. In PET-MAD the perfect supercell is slightly unstable: relaxed from small random shifts, its atoms end up to 0.29 Å from their sites, and its energy falls by 1.5 meV per atom, or 0.13 eV in all. The hops are those of the distorted supercell, with one of each kind standing for the rest. The vacancy can rest in several forms. The lowest turned up only along one of the paths, and is spread out, with 4 O atoms off their sites in place of 5, whose sites span 10.10 Å. Another, which is 0.09 eV higher, is spread out, with 2 O atoms off their sites in place of 3, whose sites span 4.14 Å. Another, which is 0.12 eV higher, is spread out, with 2 O atoms off their sites in place of 3, whose sites span 5.72 Å. Another, which is 0.04 eV higher, is split, with one O between two empty sites, O3 and O3, that lie 3.33 Å apart (that O has 3 Bi at 2.10 to 2.29 Å and 1 Ca at 3.05 Å). Another, which is 0.16 eV higher, is split, with one O between two empty sites, O2 and O3, that lie 3.16 Å apart (that O has 2 Bi at 2.04 to 2.18 Å and 1 Ca at 2.53 Å). Energies are counted from the vacancy's lowest form. The vacancy's lowest hops are one from the spread-out form on O1/O1/O3 to the spread-out form on O1/O1/O3, in which 3 atoms move, but not in step, by 2.23, 2.04 and 0.81 Å, with its saddle at 0.23 eV; one from the spread-out form on O1/O3/O3 to O3, in which 2 atoms move together, by 1.49 and 0.81 Å, at 0.39 eV; one from the spread-out form on O1/O1/O3 to the spread-out form on O1/O3/O3, in which 2 atoms move together, by 1.49 and 0.83 Å, at 0.40 eV; one from the spread-out form on O1/O1/O3 to the spread-out form on O1/O3/O3, in which 2 atoms move, but not in step, by 1.49 and 0.80 Å, at 0.41 eV; one from the split form on O3/O3 to O3, of 1.79 Å, at 0.41 eV (0.62 in the smaller cell). Of 80 candidate hops, 45 were followed to a saddle, and 10 of those proved to be several hops in a row. The search dropped 11 of the 80 beforehand, for lying over about 8 eV halfway or for sliding to another resting place. As the potential relaxes them, without DFT, the hops that it followed to a saddle cross the crystal along a at 0.41 eV, which is at best an upper limit. That figure doesn't count as a value. Halfway along, and roughly relaxed by the potential in the smaller cell, one hop whose saddle wasn't reached lies at 0.24 eV. The search broke down there, so that is no result. Every barrier, place, length and energy here, but the perfect crystal's, comes from structures that the learned potential relaxed and DFT didn't. Fixed settings of the search for hops, unless a run says otherwise: BFGS relaxes the defect's forms to 0.015 eV/Å or for 150 steps, whichever comes first. Each hop is first relaxed halfway along, in up to 5 of the roomiest ways past the atoms in between. Only hops that may bear on a barrier, and a few more, get a band, by one of those ways. Another way gets one only if its middle lies below that band's top, so a lower way can be missed. A band starts with 5 to 9 images between its ends, and has springs of 1 eV/Å² and the improved tangent. FIRE moves it to 0.3 eV/Å or for 25 steps, and then, with its top image climbing and looser limits for the others, to 0.04 eV/Å or for 80 steps. A band that passes a resting place is split there. A top image that hasn't settled is then moved on its own, by BFGS. A hop is given up if its ends relax to other places, if over 0.12 eV/Å is left on its top image, or if an atom jumps over 2.2 Å between images. In a larger cell BFGS relaxes each form and saddle to 0.01 eV/Å or for 110 steps, with a saddle kept from moving along its unstable mode, or along its band if none is found. It counts as lost there if its fastest atom's distance to one of its 4 nearest neighbours changes by over 0.3 Å. Any band still running 120 minutes into the search is stopped, and so is any relaxation at 180 minutes. Fixed settings of the denser bands in PET-MAD: up to 12 hops that still have no saddle, and may decide the easiest path or the barrier that was asked for, get such bands from two starts, and keep the lower. Those have 7 to 35 images between their ends, whatever number the run has set, and springs of 5 eV/Å². FIRE moves them whole for up to 250 steps, and only then do their top images climb, by BFGS. They are given up 220 minutes into the search, and in this potential the search's other two limits on time are 180 minutes longer than usual. Within one search, any second potential only recalculates the energies, with no atom moved, and its figures aren't given here.", "The remaining notes are on the crystal's structure and ground state.", "At its size, the gap in r²SCAN is typically 20 to 40% too narrow, by our tests, and can be under half the real one."]}, "run_times": {"this_calculation": ["The learned potential PET-MAD, relaxations and nudged elastic bands for a vacancy's hops, then single points of the smaller cell in PET-OMat (87 atoms, at least 45 paths, minima and saddles relaxed again with 175 atoms): 88 min on 16 vCPUs (AMD EPYC).", "The learned potential PET-OMat, relaxations and nudged elastic bands for a vacancy's hops, unfinished (87 atoms): 2.4 min on 16 vCPUs (AMD EPYC).", "Together these used 24 vCPU-hours."]}}